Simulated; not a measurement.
{"property": "segregation of a dopant, solute or vacancy to a planar fault", "host": "InP", "host_structure": "zinc-blende", "fault": "intrinsic stacking fault on (1 1 1)", "guest": "Sn on a site of P, at a charge of −1", "series": ["Guests on sites of P at the intrinsic stacking fault on (1 1 1) in zinc-blende InP"], "definition": "A segregation energy is that of the cell with the guest at a site, less that with it at the reference, 13.3 Å from the fault's middle. A negative one means that the fault binds the guest. The cell has a uniform background of opposite charge, and no free carriers. The record is for this charge alone, which needn't be the stable one. The fault is polar: in r²SCAN an electron's potential energy steps by +0.033 eV across it, as the height rises towards the cation face. So a negative guest lies 0.033 eV higher anywhere above the fault, until free carriers screen the step. Its energies are shifted to count from the crystal on the other side, with the repeated cell's own field taken out. Every method takes r²SCAN's step, so they agree more than they otherwise would. ", "method": "r²SCAN in VASP 6.6.1, with plane waves and PAW, in a fixed periodic cell of 192 sites, in which the faults lie 27 Å apart and the guest 14.6 Å from its images. The learned potential PET-MAD, which knows no charge, relaxed 20 starts, with the guest or its neighbours pushed off each site. r²SCAN relaxed every atom, from each ideal site, shaken and without symmetry. It took the PAW files P, In and Sn_d, and our own optimiser moved the atoms. Any Bader charges are critic2's, on VASP's grid, and any moments are within the PAW spheres. The plane waves had a cutoff of 350 eV, with Gaussian smearing of 0.01 eV, and energies are taken to zero width. The k-mesh was 2×2×1, shifted off Γ. Each final structure was run with and without spin, unless it had closed shells and a gap of over 0.4 eV, and the lower state kept. HSE06 and PBEsol repeated the main sites as single points on r²SCAN's structures, at 350 and 350 eV. The structures were scaled by 0.998 for PBEsol, which brings the pure host to that functional's own volume. HSE06 began from r²SCAN's spin, at the one k-point (¼, ¼, ¼) and with a coarser grid for the orbitals, and its energies add r²SCAN's change from those to its own mesh and grid. There is no spin–orbit coupling, and no vibration or temperature. Neighbours are listed out to 3.14 Å, or to 1.22 times the nearest one's distance if that is more. The clean fault's and the perfect crystal's values are from smaller cells, with their own meshes and cutoffs. VASP's warning BRMIX is harmless where it comes from starting a charged cell with neutral atoms' densities.", "known_errors": "No segregation energy has been checked against a measurement. Wider or longer cells moved ten guests' energies by 0.003 eV (3%) on average, and at most by 0.019. A search with about three times the starts, and harder shakes, changed one of 32 cases drawn at random by over 0.01 eV: an interstitial H, by 0.08. None of those guests had a lone pair. Any checks and tests that are quoted were made in another program, our DFT code, on like cells. On 33 cases in semiconductors, the two programs' segregation energies differed on average by 0.005 eV (2%) in r²SCAN and 0.004 (2%) in HSE06, and at most by 0.04 of 1.5 eV.", "segregation_energy_on_the_site_nearest_the_fault's_middle_eV": {"r2SCAN": 0.017, "HSE06": 0.018, "PBEsol": 0.018}, "agreement": "The methods agree on the sign. They span 0.001, or 6% of their mean size.", "lowest_site_near_the_fault": {"height_ang": -3.87, "segregation_energy_eV": {"r2SCAN": 0.006, "HSE06": 0.004, "PBEsol": 0.007}}, "sites": [{"height_ang": -0.43, "segregation_energy_eV": {"r2SCAN": 0.017, "HSE06": 0.018, "PBEsol": 0.018}, "r2SCAN": {"without_the_guest": {"stacking": "hexagonal", "neighbours_ang": "3 In at 2.576, 1 In at 2.581"}, "neighbours_ang": "3 In at 2.696, 1 In at 2.703", "move_off_the_site_ang": 0.02, "bader_charge_e": -0.3, "gap_on_a_mesh_that_misses_the_band_edges_eV": 1.38}}, {"height_ang": 3.01, "segregation_energy_eV": {"r2SCAN": 0.027, "HSE06": 0.03, "PBEsol": 0.028}, "r2SCAN": {"without_the_guest": {"stacking": "hexagonal", "neighbours_ang": "3 In at 2.574, 1 In at 2.581"}, "neighbours_ang": "3 In at 2.693, 1 In at 2.705", "move_off_the_site_ang": 0.0, "bader_charge_e": -0.3, "gap_on_a_mesh_that_misses_the_band_edges_eV": 1.39}}, {"height_ang": -3.87, "segregation_energy_eV": {"r2SCAN": 0.006, "HSE06": 0.004, "PBEsol": 0.007}, "r2SCAN": {"without_the_guest": {"stacking": "cubic", "neighbours_ang": "4 In at 2.576"}, "neighbours_ang": "4 In at 2.696", "move_off_the_site_ang": 0.02, "bader_charge_e": -0.3, "gap_on_a_mesh_that_misses_the_band_edges_eV": 1.41}}, {"height_ang": -10.74, "segregation_energy_eV": {"r2SCAN": 0.0}, "r2SCAN": {"without_the_guest": {"stacking": "cubic", "neighbours_ang": "4 In at 2.575"}, "neighbours_ang": "3 In at 2.692, 1 In at 2.698", "move_off_the_site_ang": 0.0, "bader_charge_e": -0.3, "gap_on_a_mesh_that_misses_the_band_edges_eV": 1.48}}, {"height_ang": 13.31, "role": "the reference", "stands_at_eV": 0.032, "r2SCAN": {"without_the_guest": {"stacking": "cubic", "neighbours_ang": "4 In at 2.575"}, "neighbours_ang": "4 In at 2.695", "move_off_the_site_ang": 0.0, "bader_charge_e": -0.3, "gap_on_a_mesh_that_misses_the_band_edges_eV": 1.46}}], "clean_fault_r2SCAN": {"energy_mJ_per_m2": 17.8, "expansion_along_the_normal_ang": 0.016, "volume_for_each_site_ang3": 26.3}, "perfect_crystal_r2SCAN": {"space_group": "F-43m (216)", "unstrained_cell_to_which_the_indices_refer": {"a_ang": 5.946, "b_ang": 5.946, "c_ang": 5.946, "alpha": 90.0, "beta": 90.0, "gamma": 90.0}, "bulk_modulus_at_fixed_shape_and_sites_GPa": 70, "unstrained_gap_on_its_own_denser_mesh_eV": 0.94}, "structures_r2SCAN": {"about": "The atoms are those nearest the guest, in Å from it, with z along the fault's normal.", "cell_ang": [[12.614, -7.283, 0.0], [0.0, 14.566, 0.0], [0.0, 0.0, 27.482]], "at_a_height_of_-0.43_ang": ["Sn 0.000 0.000 0.000", "In 2.195 1.270 0.915", "In -0.003 -2.536 0.915", "In -2.198 1.268 0.914", "In -0.002 0.001 -2.703", "In -0.002 0.002 4.257", "P 4.266 0.018 0.020", "P 2.117 -3.703 0.020", "P 2.146 3.689 0.019", "P -2.121 -3.704 0.019", "P -2.150 3.687 0.019", "P -4.269 0.018 0.019", "P -0.002 -2.456 -3.502", "P 2.126 1.230 -3.502", "P -2.130 1.230 -3.502", "P -0.002 -2.468 3.505", "P 2.137 1.236 3.505", "P -2.140 1.236 3.504"], "at_the_reference": ["Sn 0.000 0.000 0.000", "In -2.199 -1.271 0.898", "In 0.002 2.540 0.898", "In 2.201 -1.269 0.898", "In 0.001 0.001 -2.698", "P -4.265 -0.011 0.004", "P -2.142 -3.690 0.004", "P -2.121 3.701 0.004", "P 2.144 -3.689 0.004", "P 2.125 3.701 0.004", "P 4.268 -0.011 0.004", "P -2.142 -1.238 3.485", "P -2.128 1.229 -3.497", "P 0.002 2.476 3.485", "P 0.002 -2.458 -3.498", "P 2.130 1.230 -3.498", "P 2.146 -1.237 3.485"]}, "run_times": ["r²SCAN relaxation of the perfect crystal, in VASP (2 atoms): 128 s on 16 vCPUs (AMD EPYC).", "r²SCAN relaxation of a fault, with single points of it and of the perfect crystal, in VASP, 2 runs (16 to 28 atoms): 157 to 460 s each on 32 vCPUs (AMD EPYC).", "a search of a guest's sites and forms on the learned potential PET-MAD (192 atoms): 72 s on 16 vCPUs (AMD EPYC).", "r²SCAN runs of the wide cell without a guest, in VASP, 2 runs (192 atoms): 371 to 2,124 s each on 32 vCPUs (AMD EPYC, Intel Xeon).", "r²SCAN relaxation and single point of a guest at one site, in VASP, 5 runs (192 atoms): 1,337 to 2,130 s each on 32 vCPUs (AMD EPYC, Intel Xeon).", "HSE06 single points on r²SCAN's structures, in VASP, 4 runs (192 atoms): 2,828 to 3,452 s each on 32 vCPUs (AMD EPYC).", "PBEsol search for the perfect crystal's volume, in VASP (2 atoms): 20 s on 16 vCPUs (AMD EPYC).", "PBEsol single points on r²SCAN's structures, in VASP, 4 runs (192 atoms): 222 to 258 s each on 32 vCPUs (AMD EPYC)."]}